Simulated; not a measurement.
{"series": "The 180° wall on (010), with the tetragonal pattern reversed and the polar layers in register, which is locally Pbca, moving so that the threefold oxygens pass through the cations' plane, into the next tetrahedron along c, with La in place of a cation paired with a vacancy of O, with a charge of +1, at (0, 0, 0) and (−0.25, −0.25, −0.25) of the non-polar parent's cell, in a supercell of 168 sites", "what_changes": "the crystal", "about": "These values are gathered from the members' own records, and the series may have further members that aren't given here. A pair of members is compared in the methods that have both. The methods disagree on it if two put it in opposite orders, each by more than any stated margin, and it's otherwise too close to tell if one is within that margin. Signs are counted likewise. A percentage is null where the mean size is within the margin. Agreement between methods doesn't show that they're right.", "quantities": [{"quantity": "the defect's binding energy to the wall, in eV", "methods_and_checks": ["Plane-wave PAW DFT at 0 K in the DFT code. The structures are r²SCAN+rVV10's, and the other methods are single points on those, scaled to their own lattices. No measured binding energy was found. In cells of 1.5 to 2.25 times the area, those of 54 cases in wurtzites changed on average by 7% of their mean size (one more took another form), three in PbTiO₃ by 27% and nine in HfO₂ by 23%."], "members": [{"member": "HfO₂", "note": "In 1 of the 6 relaxed structures, which are marked below, a host atom lies over 1 Å from its place in the clean cell, so the defect has changed its form there. Any value that rests on them includes that change, which in so narrow a cell can take in a whole layer of oxygen. Such a layer can be half reversed, so the wall's stated distances are then only nominal, a lower form at one place may have been refused as another's, and one step's barrier isn't like for like with other defects'.", "r²SCAN+rVV10": -0.02, "r²SCAN": -0.021, "PBEsol": -0.019, "LDA": -0.019, "HSE06": -0.021}, {"member": "Hf₀.₅Zr₀.₅O₂ (ordered, in planes that alternate along c)", "r²SCAN+rVV10": -0.02, "r²SCAN": -0.02, "PBEsol": -0.019, "LDA": -0.018, "HSE06": -0.021}, {"member": "ZrO₂", "note": "In 1 of the 6 relaxed structures, which are marked below, a host atom lies over 1 Å from its place in the clean cell, so the defect has changed its form there. Any value that rests on them includes that change, which in so narrow a cell can take in a whole layer of oxygen. Such a layer can be half reversed, so the wall's stated distances are then only nominal, a lower form at one place may have been refused as another's, and one step's barrier isn't like for like with other defects'.", "r²SCAN+rVV10": -0.019, "r²SCAN": -0.019, "PBEsol": -0.018, "LDA": -0.019, "HSE06": -0.019}], "agreement": {"margin": 0.02, "all methods": {"on_each_member's_sign": {"agree": 0, "disagree": 0, "too_close_to_tell": 3}, "on_each_pair's_order": {"agree": 0, "disagree": 0, "too_close_to_tell": 3}}, "r²SCAN against r²SCAN+rVV10": {"on_each_member's_sign": {"agree": 0, "disagree": 0, "too_close_to_tell": 3}, "on_each_pair's_order": {"agree": 0, "disagree": 0, "too_close_to_tell": 3}, "mean_difference": -0.000333, "mean_absolute_difference_as_percent_of_the_mean_size": null, "mean_absolute_difference_in_changes_between_members_as_percent_of_their_mean_size": null}, "PBEsol against r²SCAN+rVV10": {"on_each_member's_sign": {"agree": 0, "disagree": 0, "too_close_to_tell": 3}, "on_each_pair's_order": {"agree": 0, "disagree": 0, "too_close_to_tell": 3}, "mean_difference": 0.001, "mean_absolute_difference_as_percent_of_the_mean_size": null, "mean_absolute_difference_in_changes_between_members_as_percent_of_their_mean_size": null}, "LDA against r²SCAN+rVV10": {"on_each_member's_sign": {"agree": 0, "disagree": 0, "too_close_to_tell": 3}, "on_each_pair's_order": {"agree": 0, "disagree": 0, "too_close_to_tell": 3}, "mean_difference": 0.001, "mean_absolute_difference_as_percent_of_the_mean_size": null, "mean_absolute_difference_in_changes_between_members_as_percent_of_their_mean_size": null}, "HSE06 against r²SCAN+rVV10": {"on_each_member's_sign": {"agree": 0, "disagree": 0, "too_close_to_tell": 3}, "on_each_pair's_order": {"agree": 0, "disagree": 0, "too_close_to_tell": 3}, "mean_difference": -0.000667, "mean_absolute_difference_as_percent_of_the_mean_size": null, "mean_absolute_difference_in_changes_between_members_as_percent_of_their_mean_size": null}}}, {"quantity": "the barrier of the step through the defect, as the mean of its two directions, less the clean wall's, in eV", "methods_and_checks": ["Plane-wave PAW DFT at 0 K in the DFT code. The structures are r²SCAN+rVV10's, and the other methods are single points on those, scaled to their own lattices. These barriers are for a periodic cell, and none has been checked against a measurement. In AlN eight defects' effects on one changed by 100% of their mean size, on average, in a cell of twice the area."], "members": [{"member": "HfO₂", "note": "In 1 of the 6 relaxed structures, which are marked below, a host atom lies over 1 Å from its place in the clean cell, so the defect has changed its form there. Any value that rests on them includes that change, which in so narrow a cell can take in a whole layer of oxygen. Such a layer can be half reversed, so the wall's stated distances are then only nominal, a lower form at one place may have been refused as another's, and one step's barrier isn't like for like with other defects'. Switching carries one part of the defect along, and a wall that leaves it behind wasn't calculated.", "r²SCAN+rVV10": 0.46, "r²SCAN": 0.457, "PBEsol": 0.388, "LDA": 0.365, "HSE06": 0.441}, {"member": "Hf₀.₅Zr₀.₅O₂ (ordered, in planes that alternate along c)", "note": "Switching carries one part of the defect along, and a wall that leaves it behind wasn't calculated.", "r²SCAN+rVV10": 0.5, "r²SCAN": 0.494, "PBEsol": 0.434, "LDA": 0.421, "HSE06": 0.49}, {"member": "ZrO₂", "note": "In 1 of the 6 relaxed structures, which are marked below, a host atom lies over 1 Å from its place in the clean cell, so the defect has changed its form there. Any value that rests on them includes that change, which in so narrow a cell can take in a whole layer of oxygen. Such a layer can be half reversed, so the wall's stated distances are then only nominal, a lower form at one place may have been refused as another's, and one step's barrier isn't like for like with other defects'. Switching carries one part of the defect along, and a wall that leaves it behind wasn't calculated.", "r²SCAN+rVV10": 0.576, "r²SCAN": 0.575, "PBEsol": 0.54, "LDA": 0.558, "HSE06": 0.588}], "agreement": {"margin": 0.02, "all methods": {"on_each_member's_sign": {"agree": 3, "disagree": 0}, "on_each_pair's_order": {"agree": 3, "disagree": 0}}, "r²SCAN against r²SCAN+rVV10": {"on_each_member's_sign": {"agree": 3, "disagree": 0}, "on_each_pair's_order": {"agree": 3, "disagree": 0}, "mean_difference": -0.00333, "mean_absolute_difference_as_percent_of_the_mean_size": 0.7, "mean_absolute_difference_in_changes_between_members_as_percent_of_their_mean_size": 4.3}, "PBEsol against r²SCAN+rVV10": {"on_each_member's_sign": {"agree": 3, "disagree": 0}, "on_each_pair's_order": {"agree": 3, "disagree": 0}, "mean_difference": -0.058, "mean_absolute_difference_as_percent_of_the_mean_size": 11.3, "mean_absolute_difference_in_changes_between_members_as_percent_of_their_mean_size": 31.0}, "LDA against r²SCAN+rVV10": {"on_each_member's_sign": {"agree": 3, "disagree": 0}, "on_each_pair's_order": {"agree": 3, "disagree": 0}, "mean_difference": -0.064, "mean_absolute_difference_as_percent_of_the_mean_size": 12.5, "mean_absolute_difference_in_changes_between_members_as_percent_of_their_mean_size": 66.4}, "HSE06 against r²SCAN+rVV10": {"on_each_member's_sign": {"agree": 3, "disagree": 0}, "on_each_pair's_order": {"agree": 3, "disagree": 0}, "mean_difference": -0.00567, "mean_absolute_difference_as_percent_of_the_mean_size": 2.7, "mean_absolute_difference_in_changes_between_members_as_percent_of_their_mean_size": 26.7}}}, {"quantity": "the highest climb to pass the defect, in the harder direction, less the clean wall's barrier, in eV", "methods_and_checks": ["Plane-wave PAW DFT at 0 K in the DFT code. The structures are r²SCAN+rVV10's, and the other methods are single points on those, scaled to their own lattices. These barriers are for a periodic cell, and none has been checked against a measurement. In AlN eight defects' effects on one changed by 100% of their mean size, on average, in a cell of twice the area."], "members": [{"member": "HfO₂", "note": "In 1 of the 6 relaxed structures, which are marked below, a host atom lies over 1 Å from its place in the clean cell, so the defect has changed its form there. Any value that rests on them includes that change, which in so narrow a cell can take in a whole layer of oxygen. Such a layer can be half reversed, so the wall's stated distances are then only nominal, a lower form at one place may have been refused as another's, and one step's barrier isn't like for like with other defects'. Switching carries one part of the defect along, and a wall that leaves it behind wasn't calculated.", "r²SCAN+rVV10": 1.281, "r²SCAN": 1.244, "PBEsol": 1.148, "LDA": 1.236, "HSE06": 1.273}, {"member": "Hf₀.₅Zr₀.₅O₂ (ordered, in planes that alternate along c)", "note": "Switching carries one part of the defect along, and a wall that leaves it behind wasn't calculated.", "r²SCAN+rVV10": 1.326, "r²SCAN": 1.29, "PBEsol": 1.195, "LDA": 1.313, "HSE06": 1.307}, {"member": "ZrO₂", "note": "In 1 of the 6 relaxed structures, which are marked below, a host atom lies over 1 Å from its place in the clean cell, so the defect has changed its form there. Any value that rests on them includes that change, which in so narrow a cell can take in a whole layer of oxygen. Such a layer can be half reversed, so the wall's stated distances are then only nominal, a lower form at one place may have been refused as another's, and one step's barrier isn't like for like with other defects'. Switching carries one part of the defect along, and a wall that leaves it behind wasn't calculated.", "r²SCAN+rVV10": 1.29, "r²SCAN": 1.242, "PBEsol": 1.166, "LDA": 1.291, "HSE06": 1.273}], "agreement": {"margin": 0.02, "all methods": {"on_each_member's_sign": {"agree": 3, "disagree": 0}, "on_each_pair's_order": {"agree": 2, "disagree": 0, "too_close_to_tell": 1}}, "r²SCAN against r²SCAN+rVV10": {"on_each_member's_sign": {"agree": 3, "disagree": 0}, "on_each_pair's_order": {"agree": 2, "disagree": 0, "too_close_to_tell": 1}, "mean_difference": -0.0403, "mean_absolute_difference_as_percent_of_the_mean_size": 3.1, "mean_absolute_difference_in_changes_between_members_as_percent_of_their_mean_size": 26.7}, "PBEsol against r²SCAN+rVV10": {"on_each_member's_sign": {"agree": 3, "disagree": 0}, "on_each_pair's_order": {"agree": 2, "disagree": 0, "too_close_to_tell": 1}, "mean_difference": -0.129, "mean_absolute_difference_as_percent_of_the_mean_size": 10.0, "mean_absolute_difference_in_changes_between_members_as_percent_of_their_mean_size": 20.0}, "LDA against r²SCAN+rVV10": {"on_each_member's_sign": {"agree": 3, "disagree": 0}, "on_each_pair's_order": {"agree": 2, "disagree": 0, "too_close_to_tell": 1}, "mean_difference": -0.019, "mean_absolute_difference_as_percent_of_the_mean_size": 1.5, "mean_absolute_difference_in_changes_between_members_as_percent_of_their_mean_size": 102.2}, "HSE06 against r²SCAN+rVV10": {"on_each_member's_sign": {"agree": 3, "disagree": 0}, "on_each_pair's_order": {"agree": 2, "disagree": 0, "too_close_to_tell": 1}, "mean_difference": -0.0147, "mean_absolute_difference_as_percent_of_the_mean_size": 1.1, "mean_absolute_difference_in_changes_between_members_as_percent_of_their_mean_size": 24.4}}}]}